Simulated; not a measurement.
{"series": "Ordered monolayers: R = octyl; bare WC(0001), ending in W; 3.90 molecules per nm²", "what_changes": "the head", "about": "These values are gathered from the members' own records, and the series may have further members that aren't given here. A pair of members is compared in the methods that have both. The methods disagree on it if two put it in opposite orders, each by more than any stated margin, and it's otherwise too close to tell if one is within that margin. Signs are counted likewise. A percentage is null where the mean size is within the margin. Agreement between methods doesn't show that they're right.", "quantities": [{"quantity": "the energy of the equation, per molecule, in eV", "methods_and_checks": ["Plane-wave PAW DFT in VASP 6.6.1, at 0 K with no vibrations. rev-vdW-DF2 relaxed the structures, and r²SCAN+rVV10, optB88-vdW and BEEF-vdW are single points on those. These calculations missed our marks against measured monolayers, as their changes of work function are off by 69 to 87%, mostly too negative, and their energies are unchecked. A second, harder search of 55 random layers found a packing over 0.1 eV lower for 3 of them, by up to 0.3 eV (16%). It moved their changes of work function, which depend strongly on the packing, by about 0.14 eV (12%) on average, and by up to 1.6 eV."], "members": [{"member": "R–COOH → RCOO* + ½ H₂", "note": "A carboxylate has bent over, and binds through its carbon too, with two single C–O bonds. Its dipole is unlike the upright form's.", "rev-vdW-DF2": -2.56, "r²SCAN+rVV10": -2.58, "optB88-vdW": -2.84, "BEEF-vdW": -1.93}, {"member": "R–NH₂ → RNH₂*", "rev-vdW-DF2": -1.75, "r²SCAN+rVV10": -1.82, "optB88-vdW": -2.0, "BEEF-vdW": -1.23}, {"member": "R–PO(OH)₂ → RPO₃H* + ½ H₂", "rev-vdW-DF2": -3.3, "r²SCAN+rVV10": -3.36, "optB88-vdW": -3.65, "BEEF-vdW": -2.73}, {"member": "R–SH → RS* + ½ H₂", "rev-vdW-DF2": -3.2, "r²SCAN+rVV10": -3.33, "optB88-vdW": -3.33, "BEEF-vdW": -2.61}], "agreement": {"margin": 0.1, "all methods": {"on_each_member's_sign": {"agree": 4, "disagree": 0}, "on_each_pair's_order": {"agree": 5, "disagree": 0, "too_close_to_tell": 1}}, "r²SCAN+rVV10 against rev-vdW-DF2": {"on_each_member's_sign": {"agree": 4, "disagree": 0}, "on_each_pair's_order": {"agree": 5, "disagree": 0, "too_close_to_tell": 1}, "mean_difference": -0.07, "mean_absolute_difference_as_percent_of_the_mean_size": 2.6, "mean_absolute_difference_in_changes_between_members_as_percent_of_their_mean_size": 6.4}, "optB88-vdW against rev-vdW-DF2": {"on_each_member's_sign": {"agree": 4, "disagree": 0}, "on_each_pair's_order": {"agree": 5, "disagree": 0, "too_close_to_tell": 1}, "mean_difference": -0.252, "mean_absolute_difference_as_percent_of_the_mean_size": 9.3, "mean_absolute_difference_in_changes_between_members_as_percent_of_their_mean_size": 13.0}, "BEEF-vdW against rev-vdW-DF2": {"on_each_member's_sign": {"agree": 4, "disagree": 0}, "on_each_pair's_order": {"agree": 5, "disagree": 0, "too_close_to_tell": 1}, "mean_difference": 0.578, "mean_absolute_difference_as_percent_of_the_mean_size": 21.4, "mean_absolute_difference_in_changes_between_members_as_percent_of_their_mean_size": 6.6}}}, {"quantity": "the change of work function, in eV", "methods_and_checks": ["Plane-wave PAW DFT in VASP 6.6.1, at 0 K with no vibrations. rev-vdW-DF2 relaxed the structures, and r²SCAN+rVV10, optB88-vdW and BEEF-vdW are single points on those. These calculations missed our marks against measured monolayers, as their changes of work function are off by 69 to 87%, mostly too negative, and their energies are unchecked. A second, harder search of 55 random layers found a packing over 0.1 eV lower for 3 of them, by up to 0.3 eV (16%). It moved their changes of work function, which depend strongly on the packing, by about 0.14 eV (12%) on average, and by up to 1.6 eV."], "members": [{"member": "R–COOH → RCOO* + ½ H₂", "note": "A carboxylate has bent over, and binds through its carbon too, with two single C–O bonds. Its dipole is unlike the upright form's.", "rev-vdW-DF2": -1.37, "r²SCAN+rVV10": -1.55, "optB88-vdW": -1.32, "BEEF-vdW": -1.27}, {"member": "R–NH₂ → RNH₂*", "rev-vdW-DF2": -2.54, "r²SCAN+rVV10": -2.67, "optB88-vdW": -2.55, "BEEF-vdW": -2.5}, {"member": "R–PO(OH)₂ → RPO₃H* + ½ H₂", "rev-vdW-DF2": -2.72, "r²SCAN+rVV10": -2.85, "optB88-vdW": -2.69, "BEEF-vdW": -2.6}, {"member": "R–SH → RS* + ½ H₂", "rev-vdW-DF2": -2.17, "r²SCAN+rVV10": -2.41, "optB88-vdW": -2.14, "BEEF-vdW": -2.1}], "agreement": {"margin": 0.3, "all methods": {"on_each_member's_sign": {"agree": 4, "disagree": 0}, "on_each_pair's_order": {"agree": 4, "disagree": 0, "too_close_to_tell": 2}}, "r²SCAN+rVV10 against rev-vdW-DF2": {"on_each_member's_sign": {"agree": 4, "disagree": 0}, "on_each_pair's_order": {"agree": 4, "disagree": 0, "too_close_to_tell": 2}, "mean_difference": -0.17, "mean_absolute_difference_as_percent_of_the_mean_size": 7.7, "mean_absolute_difference_in_changes_between_members_as_percent_of_their_mean_size": 8.6}, "optB88-vdW against rev-vdW-DF2": {"on_each_member's_sign": {"agree": 4, "disagree": 0}, "on_each_pair's_order": {"agree": 5, "disagree": 0, "too_close_to_tell": 1}, "mean_difference": 0.025, "mean_absolute_difference_as_percent_of_the_mean_size": 1.4, "mean_absolute_difference_in_changes_between_members_as_percent_of_their_mean_size": 4.1}, "BEEF-vdW against rev-vdW-DF2": {"on_each_member's_sign": {"agree": 4, "disagree": 0}, "on_each_pair's_order": {"agree": 5, "disagree": 0, "too_close_to_tell": 1}, "mean_difference": 0.0825, "mean_absolute_difference_as_percent_of_the_mean_size": 3.8, "mean_absolute_difference_in_changes_between_members_as_percent_of_their_mean_size": 6.1}}}]}